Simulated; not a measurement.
{"series": "Single impacts of Ar at 50 eV on a monolayer of MoS₂, along the normal", "what_changes": "the aim", "about": "These values are gathered from the members' own records, and the series may have further members that aren't given here. A pair of members is compared in the methods that have both. The methods disagree on it if two put it in opposite orders, each by more than any stated margin, and it's otherwise too close to tell if one is within that margin. Signs are counted likewise. A percentage is null where the mean size is within the margin. Agreement between methods doesn't show that they're right.", "quantities": [{"quantity": "the share of its energy that the projectile takes away, in %", "methods_and_checks": ["Each value is from one trajectory of a neutral atom into a slab at rest, by Born–Oppenheimer dynamics in VASP in the functional that is named. It hasn't been checked against measurements. The periodic cells are small, which can change what leaves and the damage. Such cells were tested against much larger ones with Ar, on a learned potential. Where either cell lost an atom off its top, both lost as many in about 70%. The counts of broken bonds differed by 28% of their mean. Bonds are judged by distance."], "members": [{"member": "a point 0.1 Å from the highest Mo atom", "note": "In r²SCAN: The Ar is reflected, and keeps 7.64 eV (15.3% of its energy). Knocked out through the back: Mo. Once relaxed, atoms of the slab that have moved by over 1 Å: none. The furthest move is 0.68 Å. Bonds between its remaining atoms that are broken: none. New ones: 1 S–S (2.05 Å). Its own record lists a doubt.", "r²SCAN": 15.3}, {"member": "a point 0.1 Å from the highest atom, which is S", "note": "In r²SCAN: The Ar is reflected, and keeps 0.86 eV (1.7% of its energy). Knocked out through the back: S. Once relaxed, atoms of the slab that have moved by over 1 Å: 1 S (it began level with the host's top), of which 1 took a like atom's place. The furthest move is 3.18 Å. Bonds between its remaining atoms that are broken: none. New ones: none. Its own record lists a doubt.", "r²SCAN": 1.7}, {"member": "a point 0.1 Å from the middle of the widest gap between the top atoms", "note": "In r²SCAN: The Ar goes right through the slab, and keeps 13.32 eV (26.6% of its energy). Knocked off the top: S₂. Once relaxed, the slab's remaining atoms are within 0.3 Å of their places, and no bond between them is broken or new. Its own record lists a doubt.", "r²SCAN": 26.6}, {"member": "point 1 of an evenly scattered sequence", "note": "In r²SCAN: The Ar goes right through the slab, and keeps 6.15 eV (12.3% of its energy). Nothing else leaves within 444 fs. The computing time ran out before the impact was over, so the slab wasn't relaxed. The run in r²SCAN was stopped early, at 444 fs. Its own record lists a doubt.", "r²SCAN": 12.3}, {"member": "point 2 of an evenly scattered sequence", "note": "In r²SCAN: The Ar is reflected, and keeps 2.14 eV (4.3% of its energy). Knocked off the top: S₂. Once relaxed, atoms of the slab that have moved by over 1 Å: 3 S (the deepest began level with the host's top), of which 3 took a like atom's place. The furthest move is 3.24 Å. Bonds between its remaining atoms that are broken: 6 Mo–S. New ones: 6 Mo–S (2.37 to 2.51 Å). Its own record lists a doubt.", "r²SCAN": 4.3}]}, {"quantity": "the projectile's greatest depth beneath the host's highest atom, in Å", "methods_and_checks": ["Each value is from one trajectory of a neutral atom into a slab at rest, by Born–Oppenheimer dynamics in VASP in the functional that is named. It hasn't been checked against measurements."], "members": [{"member": "a point 0.1 Å from the highest Mo atom", "note": "Its own record lists a doubt.", "r²SCAN": 0.25}, {"member": "a point 0.1 Å from the highest atom, which is S", "note": "Its own record lists a doubt.", "r²SCAN": -0.58}, {"member": "a point 0.1 Å from the middle of the widest gap between the top atoms", "note": "It goes right through the slab. Its own record lists a doubt."}, {"member": "point 1 of an evenly scattered sequence", "note": "It goes right through the slab. The run in r²SCAN was stopped early, at 444 fs. Its own record lists a doubt."}, {"member": "point 2 of an evenly scattered sequence", "note": "Its own record lists a doubt.", "r²SCAN": 0.6}]}, {"quantity": "the greatest kinetic energy of any of the slab's atoms, in eV", "methods_and_checks": ["Each value is from one trajectory of a neutral atom into a slab at rest, by Born–Oppenheimer dynamics in VASP in the functional that is named. It hasn't been checked against measurements."], "members": [{"member": "a point 0.1 Å from the highest Mo atom", "note": "Its own record lists a doubt.", "r²SCAN": 20.35}, {"member": "a point 0.1 Å from the highest atom, which is S", "note": "Its own record lists a doubt.", "r²SCAN": 33.4}, {"member": "a point 0.1 Å from the middle of the widest gap between the top atoms", "note": "Its own record lists a doubt.", "r²SCAN": 3.96}, {"member": "point 1 of an evenly scattered sequence", "note": "The run in r²SCAN was stopped early, at 444 fs. Its own record lists a doubt.", "r²SCAN": 4.32}, {"member": "point 2 of an evenly scattered sequence", "note": "Its own record lists a doubt.", "r²SCAN": 10.93}]}, {"quantity": "the potential energy at the step with the greatest force on the projectile, in eV", "methods_and_checks": ["Single points in VASP on structures from one r²SCAN trajectory for each member, counted from the slab at rest and the projectile far away. All the methods share those structures, and what an impact leaves is partly chance, so their agreement doesn't make a jump between members a trend. No such energy has been checked against a measurement."], "members": [{"member": "a point 0.1 Å from the highest Mo atom", "note": "Its own record lists a doubt.", "r²SCAN": 35.97, "r²SCAN+rVV10": 35.77, "PBEsol": 34.04, "RPBE": 36.31}, {"member": "a point 0.1 Å from the highest atom, which is S", "note": "Its own record lists a doubt.", "r²SCAN": 23.5, "r²SCAN+rVV10": 23.33, "PBEsol": 22.68, "RPBE": 24.02}, {"member": "a point 0.1 Å from the middle of the widest gap between the top atoms", "note": "Its own record lists a doubt.", "r²SCAN": 12.55, "r²SCAN+rVV10": 12.36, "PBEsol": 11.4, "RPBE": 12.86}, {"member": "point 1 of an evenly scattered sequence", "note": "The run in r²SCAN was stopped early, at 444 fs. Its own record lists a doubt.", "r²SCAN": 13.52, "r²SCAN+rVV10": 13.34, "PBEsol": 12.44, "RPBE": 13.89}, {"member": "point 2 of an evenly scattered sequence", "note": "Its own record lists a doubt.", "r²SCAN": 17.64, "r²SCAN+rVV10": 17.46, "PBEsol": 16.61, "RPBE": 18.1}], "agreement": {"margin": 0.2, "all methods": {"on_each_member's_sign": {"agree": 5, "disagree": 0}, "on_each_pair's_order": {"agree": 10, "disagree": 0}}, "r²SCAN+rVV10 against r²SCAN": {"on_each_member's_sign": {"agree": 5, "disagree": 0}, "on_each_pair's_order": {"agree": 10, "disagree": 0}, "mean_difference": -0.184, "mean_absolute_difference_as_percent_of_the_mean_size": 0.9, "mean_absolute_difference_in_changes_between_members_as_percent_of_their_mean_size": 0.1}, "PBEsol against r²SCAN": {"on_each_member's_sign": {"agree": 5, "disagree": 0}, "on_each_pair's_order": {"agree": 10, "disagree": 0}, "mean_difference": -1.2, "mean_absolute_difference_as_percent_of_the_mean_size": 5.8, "mean_absolute_difference_in_changes_between_members_as_percent_of_their_mean_size": 4.1}, "RPBE against r²SCAN": {"on_each_member's_sign": {"agree": 5, "disagree": 0}, "on_each_pair's_order": {"agree": 10, "disagree": 0}, "mean_difference": 0.4, "mean_absolute_difference_as_percent_of_the_mean_size": 1.9, "mean_absolute_difference_in_changes_between_members_as_percent_of_their_mean_size": 1.0}}}, {"quantity": "the lasting energy of the relaxed slab and of all that left it, in eV", "methods_and_checks": ["Single points in VASP on structures from one r²SCAN trajectory for each member, counted from the slab at rest and the projectile far away. All the methods share those structures, and what an impact leaves is partly chance, so their agreement doesn't make a jump between members a trend. No such energy has been checked against a measurement. The periodic cells are small, which can change what leaves and the damage. Such cells were tested against much larger ones with Ar, on a learned potential. Where either cell lost an atom off its top, both lost as many in about 70%. The counts of broken bonds differed by 28% of their mean. Bonds are judged by distance."], "members": [{"member": "a point 0.1 Å from the highest Mo atom", "note": "One k-point couples the damage to its periodic images, so each method's value includes +0.04 eV, by which a shifted 2×2 mesh changes r²SCAN's on the same structures. Its own record lists a doubt.", "r²SCAN": 13.24, "r²SCAN+rVV10": 13.58, "PBEsol": 14.53, "RPBE": 12.81}, {"member": "a point 0.1 Å from the highest atom, which is S", "note": "One k-point couples the damage to its periodic images, so each method's value includes +0.01 eV, by which a shifted 2×2 mesh changes r²SCAN's on the same structures. Its own record lists a doubt.", "r²SCAN": 5.81, "r²SCAN+rVV10": 6.04, "PBEsol": 6.39, "RPBE": 5.09}, {"member": "a point 0.1 Å from the middle of the widest gap between the top atoms", "note": "One k-point couples the damage to its periodic images, so each method's value includes +0.01 eV, by which a shifted 2×2 mesh changes r²SCAN's on the same structures. Its own record lists a doubt.", "r²SCAN": 6.72, "r²SCAN+rVV10": 7.16, "PBEsol": 7.4, "RPBE": 5.46}, {"member": "point 1 of an evenly scattered sequence", "note": "The computing time ran out before the impact was over, so the slab wasn't relaxed. The run in r²SCAN was stopped early, at 444 fs. Its own record lists a doubt."}, {"member": "point 2 of an evenly scattered sequence", "note": "One k-point couples the damage to its periodic images, so each method's value includes +0.01 eV, by which a shifted 2×2 mesh changes r²SCAN's on the same structures. Its own record lists a doubt.", "r²SCAN": 6.72, "r²SCAN+rVV10": 7.16, "PBEsol": 7.41, "RPBE": 5.45}], "agreement": {"margin": 0.3, "all methods": {"on_each_member's_sign": {"agree": 4, "disagree": 0}, "on_each_pair's_order": {"agree": 5, "disagree": 0, "too_close_to_tell": 1}}, "r²SCAN+rVV10 against r²SCAN": {"on_each_member's_sign": {"agree": 4, "disagree": 0}, "on_each_pair's_order": {"agree": 5, "disagree": 0, "too_close_to_tell": 1}, "mean_difference": 0.363, "mean_absolute_difference_as_percent_of_the_mean_size": 4.5, "mean_absolute_difference_in_changes_between_members_as_percent_of_their_mean_size": 3.3}, "PBEsol against r²SCAN": {"on_each_member's_sign": {"agree": 4, "disagree": 0}, "on_each_pair's_order": {"agree": 5, "disagree": 0, "too_close_to_tell": 1}, "mean_difference": 0.81, "mean_absolute_difference_as_percent_of_the_mean_size": 10.0, "mean_absolute_difference_in_changes_between_members_as_percent_of_their_mean_size": 9.6}, "RPBE against r²SCAN": {"on_each_member's_sign": {"agree": 4, "disagree": 0}, "on_each_pair's_order": {"agree": 5, "disagree": 0, "too_close_to_tell": 1}, "mean_difference": -0.92, "mean_absolute_difference_as_percent_of_the_mean_size": 11.3, "mean_absolute_difference_in_changes_between_members_as_percent_of_their_mean_size": 13.7}}}]}